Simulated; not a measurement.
{"material": "F-43m BAs(110) on C2/c GdNbO₄(110)", "family": "junctions of semiconductors and insulators", "design": {"substrate": "GdNbO4", "film": "BAs", "fit": 1}, "method": "One abrupt interface between two stoichiometric slabs in vacuum, at 0 K, with the film strained to the substrate. Indices are on the axes of each space group's standard setting. Each crystal was relaxed beforehand in r²SCAN+rVV10 in VASP. The learned potential PET-MAD ranked its faces and endings, and with D3 chose the arrangement, and but for magnetic metals and some other magnets set the film's thinning and inner displacements and each slab's far face, which DFT holds as they are. r²SCAN+rVV10 in our DFT code (PAW, 480 eV, dipole correction) relaxed up to 6 Å on each side of the interface, and the same atoms of each slab alone, for up to three pairs of endings. The values are those of the pair with the highest work of separation less the cost of its two cuts, which is the potential's less what the bare slabs gain in DFT. Band edges are those of the unstrained bulk crystals in HSE06, plus any spin–orbit shift from r²SCAN in VASP, lined up by the atoms' potentials in each slab's middle, and followed to the interface along any field there.", "check_against_measurements": {"summary": "The valence offsets were compared with published measurements on 103 pairs, whatever face was measured, and the conduction offsets on 40, many of them derived from measured gaps. They were 0.91 and 0.93 eV off (root mean square). Half of the valence offsets were within 0.38 eV, but 19 missed by over 1 eV, and the worst by 3.9 eV. Sorted afterwards, those with a face that is said to be made neutral by a partly filled plane, or with a warning of a field, did no better than predicting no change, and those with a gap of over 6 eV were about 1.2 eV off. The work and the dipole are unchecked. About a fifth of the library was added after this comparison: most of its magnets, ordered alloys and semimetals, every crystal of over 24 atoms, and those with Pr, Nd or a noble gas.", "properties": {"valence offset": {"bar": "missed, with a mean error in a change of 0.92 eV, against a bar of 0.35 and 1.76 for predicting no change", "least_change_taken_as_resolved": "0.95 eV"}, "conduction offset": {"bar": "missed, with a mean error in a change of 0.70 eV, against a bar of 0.35 and 1.42 for predicting no change", "least_change_taken_as_resolved": "0.95 eV"}}}, "known_limit": "Where our DFT code holds a lanthanide's 4f shell in the core, it uses pslibrary's PAW files with an added f projector. That projector was set by agreement with VASP, so a repeat in VASP isn't wholly independent. Our DFT code often warns that a k-mesh, which is shifted off Γ, lacks the crystal's symmetry. For 107 bulk crystals with that warning, the HSE06 gaps were within 0.1 eV of VASP's. Its effect on the slabs is untested.", "warnings": ["The 4f electrons of Gd are held in the core, as for a trivalent atom, by pslibrary's PAW files with an added f projector that was set by agreement with VASP.", "Nothing tests how far the two crystals would react in time, or whether this interface could be grown. Other faces, endings or oxygen contents can give very different values."], "substrate": {"formula": "GdNbO4", "space_group": "C2/c", "lattice_lengths_A": [7.089, 11.015, 5.095], "face": "(110)", "cells_in_the_ending": 1, "outer_planes_before_relaxing": "GdO, O at 0.5 Å, O at 0.8 Å, NbO at 1.4 Å", "on_the_relaxed_bare_face": "each element's outermost atom lies at a depth of 0.0 Å for O, 0.4 Å for Gd and 1.3 Å for Nb", "hse06_gap_eV": 5.19, "r2scan_rvv10_gap_without_spin_orbit_coupling_eV": 4.12, "spin_orbit_coupling_included": true, "bare_ionisation_energy_eV": 6.19, "bare_electron_affinity_eV": 1.0}, "film": {"formula": "BAs", "space_group": "F-43m", "lattice_lengths_A": [4.78, 4.78, 4.78], "face": "(110)", "cells_in_the_ending": 1, "outer_planes_before_relaxing": "BAs, BAs at 1.7 Å", "on_the_relaxed_bare_face": "each element's outermost atom lies at a depth of 0.0 Å for As and 0.6 Å for B", "note": "The lattice lengths are the unstrained crystal's, and the bare levels the strained film's.", "hse06_gap_eV": 1.75, "r2scan_rvv10_gap_without_spin_orbit_coupling_eV": 1.34, "spin_orbit_coupling_included": true, "bare_ionisation_energy_eV": 5.32, "bare_electron_affinity_eV": 3.56}, "fit": "4 cells of BAs(110) on 2 of GdNbO₄(110), with [1-10] along [1-10], in 62.3 Å² and 208 atoms; the film is strained by +0.6% and −4.2% in the plane and +0.5% along its normal", "values": {"valence_offset_eV": 2.43, "conduction_offset_eV": -1.0, "work_of_separation_J_per_m2": 0.83, "shortest_distance_across_A": 1.46, "interface_dipole_eV": 1.57, "alignment": "straddling (type I), with the lower conduction edge in BAs and the higher valence edge in BAs"}, "standard_errors": {}, "definitions": {"valence_offset_eV": "The film's valence edge less the substrate's.", "conduction_offset_eV": "The film's conduction edge less the substrate's.", "work_of_separation_J_per_m2": "The energy to part the interface into two relaxed slabs, with the film still strained.", "shortest_distance_across_A": "The shortest distance between an atom of the substrate and one of the film.", "interface_dipole_eV": "How far joining raises the film's levels against the substrate's, from where a common vacuum level puts them."}, "search": ["the learned potential PET-MAD, with D3's dispersion, relaxed 32 placings, and has a work of separation of 0.94 J/m² for this one", "GdNbO₄ ends, before relaxing and in one cell of its face, in GdO, O at 0.5 Å, O at 0.8 Å, NbO at 1.4 Å", "BAs ends, before relaxing and in one cell of its face, in BAs, BAs at 1.7 Å", "the potential has no spin, and was given Y in place of Gd"], "other_endings": [], "bonding": "shortest distance across 1.46 Å (B–O, the film's atom first); contacts within 1.17 times their covalent radii and 0.7 Å of both atoms' shortest: B–O 1.6 per nm² at 1.46 Å, As–Gd 4.8 per nm² at 2.89–3.19 Å", "structure": {"cell_A": [[-2.349, 6.114, 0.0], [-7.841, -6.114, 0.0], [0.0, 0.0, 56.0]], "symbols": "Gd O O O Nb O O Nb O O O Gd Gd O O O Nb O O Nb O O O Gd Gd O O O Nb O O Nb O O O Gd Gd O O O Nb O O Nb O O O Gd Gd O O O Nb O O Nb O O O Gd Gd O O O Nb O O Nb O O O Gd Gd O O O Nb O O Nb O O O Gd Gd O O O Nb O O Nb O O O Gd B As B As B As B As B As B As B As B As B As B As B As B As B As B As B As B As B As B As B As B As B As B As B As B As B As B As B As B As B As B As B As B As B As B As B As B As B As B As B As B As B As B As B As B As B As B As B As B As B As B As B As B As B As B As B As B As", "substrate_atoms": 96, "positions_from_the_learned_potential_A": [[-2.55, -1.77, 7.21], [-1.1, -0.03, 6.74], [-4.07, 2.26, 7.32], [-1.44, 2.84, 7.65], [-5.23, 0.91, 7.99], [-3.88, -0.42, 8.32], [-3.79, 4.39, 8.99], [-2.58, 2.93, 9.17], [-1.24, 1.06, 9.58], [-3.75, 1.69, 10.04], [-9.24, -2.45, 10.39], [-2.84, -0.45, 10.44], [-5.36, 2.08, 11.64], [-4.06, 4.05, 11.67], [-4.42, -0.1, 12.07], [-1.88, 0.53, 12.38], [-2.83, 4.71, 12.88], [-1.63, 3.31, 13.15], [-4.22, 2.1, 13.64], [-3.03, 0.71, 13.9], [-1.63, -1.23, 14.41], [-4.18, -0.6, 14.72], [-1.83, 1.37, 15.16], [-5.57, 3.33, 15.17], [-0.68, -0.22, 16.4], [-4.42, 1.74, 16.42], [-2.07, 3.71, 16.85], [-4.62, 4.34, 17.16], [-3.22, 2.4, 17.67], [-2.03, 1.01, 17.93], [-4.62, -0.2, 18.43], [-3.42, -1.6, 18.69], [-4.38, 2.58, 19.2], [-1.83, 3.21, 19.5], [-2.2, -0.95, 19.91], [-0.88, 1.02, 19.92], [-3.4, 3.58, 21.13], [-4.88, -0.59, 21.18], [-2.6, 1.43, 21.35], [-5.06, 2.08, 21.89], [-3.59, 0.15, 22.31], [-2.4, -1.27, 22.59], [-2.24, 3.59, 23.34], [-0.92, 2.31, 23.65], [-4.69, 0.31, 23.85], [-2.12, 0.97, 23.97], [-4.98, 3.11, 24.69], [-3.64, 4.99, 24.48], [-7.65, -1.77, 7.21], [-6.2, -0.03, 6.74], [-6.82, -3.85, 7.32], [-6.54, 2.84, 7.65], [-7.98, -5.2, 7.99], [-8.98, -0.42, 8.32], [-6.53, -1.72, 8.99], [-5.33, -3.18, 9.17], [-6.34, 1.06, 9.58], [-6.49, -4.42, 10.04], [-4.14, -2.45, 10.39], [-7.94, -0.45, 10.44], [-8.11, -4.03, 11.64], [-6.8, -2.06, 11.67], [-9.52, -0.1, 12.07], [-6.97, 0.53, 12.38], [-5.57, -1.41, 12.88], [-4.38, -2.8, 13.15], [-6.97, -4.01, 13.64], [-8.12, 0.71, 13.9], [-6.72, -1.23, 14.41], [-9.27, -0.6, 14.72], [-6.93, 1.37, 15.16], [-8.32, -2.78, 15.17], [-5.77, -0.22, 16.4], [-7.16, -4.38, 16.42], [-4.82, -2.41, 16.85], [-7.37, -1.77, 17.16], [-5.97, -3.71, 17.67], [-7.13, 1.01, 17.93], [-9.71, -0.2, 18.43], [-8.52, -1.6, 18.69], [-7.12, -3.54, 19.2], [-4.57, -2.9, 19.5], [-7.31, -0.96, 19.94], [-5.99, 1.02, 19.92], [-6.16, -2.56, 21.13], [-9.96, -0.55, 21.26], [-7.69, 1.36, 21.48], [-7.84, -4.01, 22.04], [-8.7, 0.1, 22.48], [-7.6, -1.45, 22.72], [-5.07, -2.63, 23.22], [-6.03, 2.2, 23.52], [-7.48, -5.74, 23.98], [-7.19, 0.79, 24.1], [-7.79, -3.0, 25.31], [-6.24, -1.19, 24.39], [-5.61, -4.04, 48.7], [-7.15, -2.86, 49.26], [-3.68, -1.62, 47.39], [-6.56, 2.55, 47.37], [-5.34, -3.92, 45.66], [-7.07, -2.8, 45.68], [-8.19, -3.15, 43.98], [-6.58, 2.55, 43.98], [-5.34, -3.92, 42.28], [-7.07, -2.79, 42.28], [-8.19, -3.15, 40.59], [-6.58, 2.55, 40.59], [-5.34, -3.92, 38.89], [-7.07, -2.79, 38.89], [-3.68, -1.62, 37.19], [-6.58, 2.55, 37.19], [-5.34, -3.92, 35.49], [-7.07, -2.79, 35.49], [-8.19, -3.15, 33.79], [-6.58, 2.55, 33.79], [-5.34, -3.92, 32.09], [-7.07, -2.79, 32.09], [-8.17, -3.15, 30.35], [-6.6, 2.55, 30.4], [-5.38, -3.9, 28.7], [-7.11, -2.83, 28.55], [-8.26, -3.25, 26.68], [-6.64, 2.55, 26.89], [-3.45, 3.6, 48.7], [-2.64, -1.34, 49.26], [-9.36, -0.09, 47.39], [-2.05, 4.08, 47.37], [-3.19, 3.73, 45.66], [-2.56, -1.27, 45.68], [-3.68, -1.62, 43.98], [-2.07, 4.08, 43.98], [-3.19, 3.73, 42.28], [-2.56, -1.27, 42.28], [-3.68, -1.62, 40.59], [-2.07, 4.08, 40.59], [-3.19, 3.73, 38.89], [-2.56, -1.27, 38.89], [-9.36, -0.09, 37.19], [-2.07, 4.08, 37.19], [-3.19, 3.73, 35.49], [-2.56, -1.27, 35.49], [-3.68, -1.62, 33.79], [-2.07, 4.08, 33.79], [-3.19, 3.73, 32.09], [-2.56, -1.27, 32.09], [-3.69, -1.63, 30.43], [-2.05, 4.09, 30.41], [-3.15, 3.74, 28.72], [-2.51, -1.25, 28.77], [-3.88, -1.72, 27.44], [-2.16, 4.0, 26.9], [-6.78, -0.99, 48.7], [-8.32, 0.19, 49.26], [-4.86, 1.43, 47.39], [-5.39, -0.5, 47.37], [-6.52, -0.86, 45.66], [-8.25, 0.26, 45.68], [-9.36, -0.09, 43.98], [-5.4, -0.5, 43.98], [-6.52, -0.86, 42.28], [-8.24, 0.26, 42.28], [-9.36, -0.09, 40.59], [-5.4, -0.5, 40.59], [-6.52, -0.86, 38.89], [-8.24, 0.26, 38.89], [-4.85, 1.43, 37.19], [-5.4, -0.5, 37.19], [-6.52, -0.86, 35.49], [-8.24, 0.26, 35.49], [-9.36, -0.09, 33.79], [-5.4, -0.5, 33.79], [-6.52, -0.86, 32.09], [-8.24, 0.26, 32.09], [-9.36, -0.09, 30.42], [-5.42, -0.52, 30.41], [-6.54, -0.9, 28.73], [-8.22, 0.26, 28.7], [-9.61, -0.24, 27.36], [-5.39, -0.5, 27.03], [-2.28, 0.54, 48.7], [-3.81, 1.72, 49.26], [-8.19, -3.15, 47.39], [-0.88, 1.03, 47.37], [-2.01, 0.67, 45.66], [-3.74, 1.79, 45.68], [-4.85, 1.43, 43.98], [-0.89, 1.03, 43.98], [-2.01, 0.67, 42.28], [-3.74, 1.79, 42.28], [-4.85, 1.43, 40.59], [-0.89, 1.03, 40.59], [-2.01, 0.67, 38.89], [-3.74, 1.79, 38.89], [-8.19, -3.15, 37.19], [-0.89, 1.03, 37.19], [-2.01, 0.67, 35.49], [-3.74, 1.79, 35.49], [-4.85, 1.43, 33.79], [-0.89, 1.03, 33.79], [-2.01, 0.67, 32.09], [-3.74, 1.79, 32.09], [-4.87, 1.43, 30.42], [-0.89, 1.04, 30.41], [-2.0, 0.68, 28.72], [-3.69, 1.82, 28.74], [-5.09, 1.41, 27.4], [-0.99, 0.87, 26.93]], "relaxed_positions_A": [[-2.55, -1.77, 7.21], [-1.1, -0.03, 6.74], [-4.07, 2.26, 7.32], [-1.44, 2.84, 7.65], [-5.23, 0.91, 7.99], [-3.88, -0.42, 8.32], [-3.79, 4.39, 8.99], [-2.58, 2.93, 9.17], [-1.24, 1.06, 9.58], [-3.75, 1.69, 10.04], [-9.24, -2.45, 10.39], [-2.84, -0.45, 10.44], [-5.36, 2.08, 11.64], [-4.06, 4.05, 11.67], [-4.42, -0.1, 12.07], [-1.88, 0.53, 12.38], [-2.83, 4.71, 12.88], [-1.63, 3.31, 13.15], [-4.22, 2.1, 13.64], [-3.03, 0.71, 13.9], [-1.63, -1.23, 14.41], [-4.18, -0.6, 14.72], [-1.83, 1.37, 15.16], [-5.57, 3.33, 15.17], [-0.68, -0.22, 16.4], [-4.42, 1.74, 16.42], [-2.07, 3.71, 16.85], [-4.62, 4.34, 17.16], [-3.22, 2.4, 17.67], [-2.03, 1.01, 17.93], [-4.62, -0.2, 18.43], [-3.42, -1.6, 18.69], [-4.38, 2.58, 19.2], [-1.83, 3.21, 19.5], [-2.22, -0.95, 19.93], [-0.88, 1.02, 19.96], [-3.4, 3.58, 21.18], [-4.89, -0.6, 21.22], [-2.63, 1.4, 21.38], [-5.07, 2.08, 21.94], [-3.61, 0.14, 22.36], [-2.45, -1.3, 22.64], [-2.24, 3.58, 23.4], [-0.92, 2.28, 23.72], [-4.71, 0.32, 23.9], [-2.15, 0.96, 23.99], [-5.01, 3.09, 24.78], [-3.65, 4.98, 24.55], [-7.65, -1.77, 7.21], [-6.2, -0.03, 6.74], [-6.82, -3.85, 7.32], [-6.54, 2.84, 7.65], [-7.98, -5.2, 7.99], [-8.98, -0.42, 8.32], [-6.53, -1.72, 8.99], [-5.33, -3.18, 9.17], [-6.34, 1.06, 9.58], [-6.49, -4.42, 10.04], [-4.14, -2.45, 10.39], [-7.94, -0.45, 10.44], [-8.11, -4.03, 11.64], [-6.8, -2.06, 11.67], [-9.52, -0.1, 12.07], [-6.97, 0.53, 12.38], [-5.57, -1.41, 12.88], [-4.38, -2.8, 13.15], [-6.97, -4.01, 13.64], [-8.12, 0.71, 13.9], [-6.72, -1.23, 14.41], [-9.27, -0.6, 14.72], [-6.93, 1.37, 15.16], [-8.32, -2.78, 15.17], [-5.77, -0.22, 16.4], [-7.16, -4.38, 16.42], [-4.82, -2.41, 16.85], [-7.37, -1.77, 17.16], [-5.97, -3.71, 17.67], [-7.13, 1.01, 17.93], [-9.71, -0.2, 18.43], [-8.52, -1.6, 18.69], [-7.12, -3.54, 19.2], [-4.57, -2.9, 19.5], [-7.34, -0.96, 19.95], [-5.98, 1.02, 19.95], [-6.17, -2.56, 21.17], [-9.96, -0.55, 21.31], [-7.71, 1.35, 21.51], [-7.87, -4.0, 22.07], [-8.7, 0.11, 22.53], [-7.62, -1.43, 22.76], [-5.07, -2.63, 23.27], [-6.04, 2.19, 23.57], [-7.49, -5.7, 24.03], [-7.22, 0.8, 24.14], [-7.82, -3.01, 25.39], [-6.26, -1.2, 24.48], [-5.6, -4.02, 48.82], [-7.14, -2.84, 49.37], [-3.68, -1.6, 47.51], [-6.56, 2.58, 47.49], [-5.34, -3.89, 45.78], [-7.07, -2.77, 45.8], [-8.18, -3.13, 44.1], [-6.57, 2.58, 44.1], [-5.34, -3.89, 42.4], [-7.06, -2.77, 42.4], [-8.18, -3.13, 40.7], [-6.57, 2.58, 40.7], [-5.34, -3.89, 39.0], [-7.06, -2.77, 39.0], [-3.67, -1.6, 37.3], [-6.57, 2.58, 37.3], [-5.34, -3.89, 35.61], [-7.06, -2.77, 35.61], [-8.18, -3.13, 33.91], [-6.57, 2.58, 33.91], [-5.34, -3.89, 32.21], [-7.06, -2.77, 32.21], [-8.17, -3.13, 30.46], [-6.59, 2.57, 30.51], [-5.38, -3.88, 28.81], [-7.12, -2.82, 28.65], [-8.27, -3.25, 26.75], [-6.66, 2.55, 26.99], [-3.44, 3.62, 48.82], [-2.63, -1.31, 49.37], [-9.36, -0.07, 47.51], [-2.05, 4.11, 47.49], [-3.18, 3.75, 45.78], [-2.56, -1.24, 45.8], [-3.67, -1.6, 44.1], [-2.06, 4.11, 44.1], [-3.18, 3.75, 42.4], [-2.56, -1.24, 42.4], [-3.67, -1.6, 40.7], [-2.06, 4.11, 40.7], [-3.18, 3.75, 39.0], [-2.56, -1.24, 39.0], [-9.35, -0.07, 37.3], [-2.06, 4.11, 37.3], [-3.18, 3.75, 35.61], [-2.56, -1.24, 35.61], [-3.67, -1.6, 33.91], [-2.06, 4.11, 33.91], [-3.18, 3.75, 32.21], [-2.56, -1.24, 32.21], [-3.69, -1.62, 30.54], [-2.04, 4.11, 30.51], [-3.15, 3.77, 28.83], [-2.51, -1.24, 28.88], [-3.89, -1.72, 27.56], [-2.16, 4.0, 26.98], [-6.78, -0.96, 48.82], [-8.32, 0.22, 49.37], [-4.85, 1.46, 47.51], [-5.38, -0.48, 47.49], [-6.51, -0.84, 45.78], [-8.24, 0.28, 45.8], [-9.35, -0.07, 44.1], [-5.4, -0.48, 44.1], [-6.51, -0.83, 42.4], [-8.24, 0.29, 42.4], [-9.35, -0.07, 40.7], [-5.4, -0.48, 40.7], [-6.51, -0.83, 39.0], [-8.24, 0.29, 39.0], [-4.85, 1.46, 37.3], [-5.4, -0.48, 37.3], [-6.51, -0.83, 35.61], [-8.24, 0.29, 35.61], [-9.35, -0.07, 33.91], [-5.4, -0.48, 33.91], [-6.51, -0.83, 32.21], [-8.24, 0.29, 32.21], [-9.36, -0.07, 30.53], [-5.41, -0.5, 30.51], [-6.56, -0.89, 28.85], [-8.22, 0.28, 28.82], [-9.61, -0.24, 27.47], [-5.4, -0.48, 27.14], [-2.27, 0.57, 48.82], [-3.81, 1.75, 49.37], [-8.18, -3.13, 47.51], [-0.87, 1.05, 47.49], [-2.01, 0.69, 45.78], [-3.73, 1.81, 45.8], [-4.85, 1.46, 44.1], [-0.89, 1.05, 44.1], [-2.01, 0.69, 42.4], [-3.73, 1.81, 42.4], [-4.85, 1.46, 40.7], [-0.89, 1.05, 40.7], [-2.01, 0.69, 39.0], [-3.73, 1.81, 39.0], [-8.18, -3.13, 37.3], [-0.89, 1.05, 37.3], [-2.01, 0.69, 35.61], [-3.73, 1.81, 35.61], [-4.85, 1.46, 33.91], [-0.89, 1.05, 33.91], [-2.01, 0.69, 32.21], [-3.73, 1.81, 32.21], [-4.87, 1.45, 30.53], [-0.88, 1.06, 30.51], [-2.0, 0.7, 28.83], [-3.69, 1.84, 28.85], [-5.09, 1.43, 27.51], [-1.01, 0.87, 27.01]], "largest_force_eV_per_A": 0.071}, "run_times": ["structure search with the learned potential PET-MAD and D3 (208 atoms): 406 s on 16 vCPUs (Intel Xeon).", "r²SCAN+rVV10 potentials and edges of a bulk crystal in our DFT code (12 atoms): 18 s on 16 vCPUs (AMD EPYC).", "HSE06 band edges of a bulk crystal in our DFT code (12 atoms): 48 s on 16 vCPUs (AMD EPYC).", "r²SCAN+rVV10 potentials and edges of a bulk crystal in our DFT code (2 atoms): 4 s on 16 vCPUs (AMD EPYC).", "HSE06 band edges of a bulk crystal in our DFT code (2 atoms): 8 s on 16 vCPUs (Intel Xeon).", "r²SCAN+rVV10 relaxation of a slab in our DFT code, 2 runs (96 to 208 atoms): 426 to 4,587 s each on 16 vCPUs (Intel Xeon).", "r²SCAN+rVV10 single point of a slab in our DFT code, 2 runs (96 to 208 atoms): 165 to 1,312 s each on 16 vCPUs (Intel Xeon).", "r²SCAN+rVV10 relaxation of a slab in our DFT code (112 atoms): 204 s on 16 vCPUs (Intel Xeon).", "r²SCAN+rVV10 single point of a slab in our DFT code (112 atoms): 57 s on 16 vCPUs (Intel Xeon)."]}